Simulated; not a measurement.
{"material": "Fm-3m LiH(100) on Cmce Ba₂PdF₆(100)", "family": "junctions of semiconductors and insulators", "design": {"substrate": "Ba2PdF6", "film": "LiH", "fit": 1}, "method": "One abrupt interface between two stoichiometric slabs in vacuum, at 0 K, with the film strained to the substrate. Indices are on the axes of each space group's standard setting. Each crystal was relaxed beforehand in r²SCAN+rVV10 in VASP. The learned potential PET-MAD ranked its faces and endings, and with D3 chose the arrangement, and but for magnetic metals and some other magnets set the film's thinning and inner displacements and each slab's far face, which DFT holds as they are. r²SCAN+rVV10 in our DFT code (PAW, 480 eV, dipole correction) relaxed up to 6 Å on each side of the interface, and the same atoms of each slab alone, for up to three pairs of endings. The values are those of the pair with the highest work of separation less the cost of its two cuts, which is the potential's less what the bare slabs gain in DFT. Band edges are those of the unstrained bulk crystals in HSE06, plus any spin–orbit shift from r²SCAN in VASP, lined up by the atoms' potentials in each slab's middle, and followed to the interface along any field there.", "check_against_measurements": {"summary": "The valence offsets were compared with published measurements on 103 pairs, whatever face was measured, and the conduction offsets on 40, many of them derived from measured gaps. They were 0.91 and 0.93 eV off (root mean square). Half of the valence offsets were within 0.38 eV, but 19 missed by over 1 eV, and the worst by 3.9 eV. Sorted afterwards, those with a face that is said to be made neutral by a partly filled plane, or with a warning of a field, did no better than predicting no change, and those with a gap of over 6 eV were about 1.2 eV off. The work and the dipole are unchecked. About a fifth of the library was added after this comparison: most of its magnets, ordered alloys and semimetals, every crystal of over 24 atoms, and those with Pr, Nd or a noble gas.", "properties": {"valence offset": {"bar": "missed, with a mean error in a change of 0.92 eV, against a bar of 0.35 and 1.76 for predicting no change", "least_change_taken_as_resolved": "0.95 eV"}, "conduction offset": {"bar": "missed, with a mean error in a change of 0.70 eV, against a bar of 0.35 and 1.42 for predicting no change", "least_change_taken_as_resolved": "0.95 eV"}}}, "known_limit": "Our DFT code often warns that a k-mesh, which is shifted off Γ, lacks the crystal's symmetry. For 107 bulk crystals with that warning, the HSE06 gaps were within 0.1 eV of VASP's. Its effect on the slabs is untested.", "warnings": ["Nothing tests how far the two crystals would react in time, or whether this interface could be grown. Other faces, endings or oxygen contents can give very different values."], "caution": "Some of these results are doubtful; see the notes after them.", "substrate": {"formula": "Ba2PdF6", "space_group": "Cmce", "lattice_lengths_A": [17.05, 6.141, 6.14], "face": "(100)", "cells_in_the_ending": 1, "outer_planes_before_relaxing": "F₂, Ba₂ at 1.5 Å, F₄ at 2.9 Å (the cut goes through a plane of F₄, and leaves it partly filled, with F₂)", "on_the_relaxed_bare_face": "each element's outermost atom lies at a depth of 0.0 Å for F, 1.2 Å for Ba and 3.9 Å for Pd", "hse06_gap_eV": 4.02, "r2scan_rvv10_gap_without_spin_orbit_coupling_eV": 2.19, "spin_orbit_coupling_included": true, "bare_ionisation_energy_eV": 7.82, "bare_electron_affinity_eV": 3.79}, "film": {"formula": "LiH", "space_group": "Fm-3m", "lattice_lengths_A": [3.991, 3.991, 3.991], "face": "(100)", "cells_in_the_ending": 1, "outer_planes_before_relaxing": "LiH, LiH at 2.0 Å", "on_the_relaxed_bare_face": "each element's outermost atom lies at a depth of 0.0 Å for H and 0.0 Å for Li", "note": "The lattice lengths are the unstrained crystal's, and the bare levels the strained film's.", "hse06_gap_eV": 3.96, "r2scan_rvv10_gap_without_spin_orbit_coupling_eV": 3.59, "spin_orbit_coupling_included": false, "bare_ionisation_energy_eV": 5.13, "bare_electron_affinity_eV": 1.16}, "fit": "5 cells of LiH(100) on 1 of Ba₂PdF₆(100), with [031] along [001], in 37.7 Å² and 144 atoms; the film is strained by −2.7% and −2.7% in the plane and +1.2% along its normal", "values": {"valence_offset_eV": 2.4, "conduction_offset_eV": 2.34, "work_of_separation_J_per_m2": 0.46, "shortest_distance_across_A": 1.86, "interface_dipole_eV": -0.29, "alignment": "staggered (type II), with the lower conduction edge in Ba₂PdF₆ and the higher valence edge in LiH"}, "standard_errors": {}, "definitions": {"valence_offset_eV": "The film's valence edge less the substrate's.", "conduction_offset_eV": "The film's conduction edge less the substrate's.", "work_of_separation_J_per_m2": "The energy to part the interface into two relaxed slabs, with the film still strained.", "shortest_distance_across_A": "The shortest distance between an atom of the substrate and one of the film.", "interface_dipole_eV": "How far joining raises the film's levels against the substrate's, from where a common vacuum level puts them."}, "search": ["the learned potential PET-MAD, with D3's dispersion, relaxed 32 placings, and has a work of separation of 0.89 J/m² for this one", "Ba₂PdF₆ ends, before relaxing and in one cell of its face, in F₂, Ba₂ at 1.5 Å, F₄ at 2.9 Å (the cut goes through a plane of F₄, and leaves it partly filled, with F₂)", "LiH ends, before relaxing and in one cell of its face, in LiH, LiH at 2.0 Å"], "other_endings": [], "bonding": "shortest distance across 1.86 Å (Li–F, the film's atom first); contacts within 1.17 times their covalent radii and 0.7 Å of both atoms' shortest: Li–F 5.3 per nm² at 1.86 Å, Li–Ba 2.7 per nm² at 3.50 Å", "structure": {"cell_A": [[6.14, 0.0, 0.0], [0.0, 6.141, 0.0], [0.0, 0.0, 57.6]], "symbols": "F F Ba Ba F F F F Pd Pd F F F F Ba Ba F F F F Ba Ba F F F F Pd Pd F F F F Ba Ba F F F F Ba Ba F F F F Pd Pd F F F F Ba Ba F F Li H Li H Li H Li H Li H Li H Li H Li H Li H Li H Li H Li H Li H Li H Li H Li H Li H Li H Li H Li H Li H Li H Li H Li H Li H Li H Li H Li H Li H Li H Li H Li H Li H Li H Li H Li H Li H Li H Li H Li H Li H Li H Li H Li H Li H", "substrate_atoms": 54, "positions_from_the_learned_potential_A": [[4.66, 4.65, 7.17], [1.49, 1.49, 7.16], [3.07, 6.14, 8.39], [0.01, 3.07, 8.39], [4.07, 4.06, 9.8], [5.14, 1.0, 9.73], [2.09, 2.08, 9.79], [1.0, 5.14, 9.73], [3.07, 3.07, 11.17], [0.0, 0.0, 11.14], [2.08, 2.09, 12.56], [0.99, 5.16, 12.56], [4.06, 4.05, 12.56], [5.15, 0.98, 12.56], [3.07, 0.0, 13.88], [0.0, 3.07, 13.88], [4.6, 1.57, 15.41], [1.53, 1.5, 15.41], [1.53, 4.57, 15.41], [4.6, 4.64, 15.41], [3.07, 3.07, 16.94], [0.0, 0.0, 16.94], [4.06, 0.98, 18.27], [5.15, 4.05, 18.27], [2.08, 5.16, 18.27], [0.99, 2.09, 18.27], [3.07, 0.0, 19.68], [0.0, 3.07, 19.68], [2.08, 5.16, 21.08], [0.99, 2.09, 21.08], [4.06, 0.98, 21.08], [5.15, 4.05, 21.08], [3.07, 3.07, 22.41], [0.0, 0.0, 22.41], [4.6, 4.64, 23.94], [1.53, 4.57, 23.94], [1.53, 1.5, 23.94], [4.6, 1.57, 23.94], [3.07, 0.0, 25.47], [0.0, 3.07, 25.47], [4.1, 4.08, 26.86], [5.17, 1.0, 26.9], [2.09, 2.12, 26.81], [0.98, 5.15, 26.9], [3.08, 3.08, 28.22], [0.01, 0.01, 28.28], [2.03, 2.17, 29.64], [0.96, 5.08, 29.71], [4.1, 3.96, 29.69], [5.22, 1.09, 29.71], [3.09, 0.02, 30.63], [0.02, 3.08, 31.05], [1.38, 1.14, 32.18], [4.84, 5.07, 32.18], [2.51, 4.33, 50.38], [1.9, 2.49, 50.44], [1.9, 2.49, 48.44], [2.51, 4.34, 48.43], [1.28, 0.65, 46.44], [1.9, 2.49, 46.44], [1.9, 2.49, 44.42], [3.74, 1.88, 44.42], [2.51, 4.34, 42.4], [1.9, 2.49, 42.4], [1.9, 2.49, 40.38], [0.06, 3.11, 40.38], [2.5, 4.34, 38.37], [1.9, 2.5, 38.42], [1.89, 2.46, 36.39], [2.5, 4.35, 36.42], [2.52, 4.33, 34.49], [1.9, 2.54, 34.51], [3.74, 1.88, 50.38], [3.13, 0.04, 50.44], [3.12, 0.04, 48.44], [3.74, 1.88, 48.43], [2.51, 4.34, 46.44], [3.13, 0.04, 46.44], [3.13, 0.04, 44.42], [4.97, 5.56, 44.42], [3.74, 1.88, 42.4], [3.13, 0.04, 42.4], [3.13, 0.04, 40.38], [1.28, 0.65, 40.38], [3.74, 1.87, 38.37], [3.13, 0.04, 38.43], [3.12, 0.03, 36.32], [3.75, 1.87, 36.43], [3.72, 1.88, 34.49], [3.12, 0.03, 34.36], [0.06, 3.11, 50.38], [5.58, 1.26, 50.44], [5.58, 1.27, 48.44], [0.06, 3.11, 48.43], [4.97, 5.56, 46.44], [5.58, 1.27, 46.44], [5.58, 1.27, 44.42], [1.28, 0.65, 44.42], [0.06, 3.11, 42.4], [5.58, 1.27, 42.4], [5.58, 1.27, 40.38], [3.74, 1.88, 40.38], [0.05, 3.11, 38.38], [5.58, 1.27, 38.43], [5.59, 1.21, 36.32], [0.05, 3.11, 36.45], [0.05, 3.11, 34.6], [5.56, 1.32, 34.35], [1.28, 0.65, 50.38], [0.67, 4.95, 50.44], [0.67, 4.95, 48.44], [1.29, 0.65, 48.43], [0.06, 3.11, 46.44], [0.67, 4.95, 46.44], [0.67, 4.95, 44.42], [2.51, 4.34, 44.42], [1.28, 0.65, 42.4], [0.67, 4.95, 42.4], [0.67, 4.95, 40.38], [4.97, 5.56, 40.38], [1.28, 0.64, 38.37], [0.67, 4.94, 38.43], [0.65, 5.01, 36.32], [1.28, 0.65, 36.47], [1.28, 0.72, 33.95], [0.68, 4.89, 34.35], [4.97, 5.56, 50.38], [4.35, 3.72, 50.44], [4.35, 3.72, 48.44], [4.97, 5.56, 48.43], [3.74, 1.88, 46.44], [4.35, 3.72, 46.44], [4.35, 3.72, 44.42], [0.06, 3.11, 44.42], [4.97, 5.56, 42.4], [4.35, 3.72, 42.4], [4.35, 3.72, 40.38], [2.51, 4.34, 40.38], [4.97, 5.57, 38.37], [4.35, 3.72, 38.42], [4.35, 3.76, 36.39], [4.96, 5.57, 36.47], [4.96, 5.49, 33.93], [4.34, 3.67, 34.51]], "relaxed_positions_A": [[4.66, 4.65, 7.17], [1.49, 1.49, 7.16], [3.07, 6.14, 8.39], [0.01, 3.07, 8.39], [4.07, 4.06, 9.8], [5.14, 1.0, 9.73], [2.09, 2.08, 9.79], [1.0, 5.14, 9.73], [3.07, 3.07, 11.17], [0.0, 0.0, 11.14], [2.08, 2.09, 12.56], [0.99, 5.16, 12.56], [4.06, 4.05, 12.56], [5.15, 0.98, 12.56], [3.07, 0.0, 13.88], [0.0, 3.07, 13.88], [4.6, 1.57, 15.41], [1.53, 1.5, 15.41], [1.53, 4.57, 15.41], [4.6, 4.64, 15.41], [3.07, 3.07, 16.94], [0.0, 0.0, 16.94], [4.06, 0.98, 18.27], [5.15, 4.05, 18.27], [2.08, 5.16, 18.27], [0.99, 2.09, 18.27], [3.07, 0.0, 19.68], [0.0, 3.07, 19.68], [2.08, 5.16, 21.08], [0.99, 2.09, 21.08], [4.06, 0.98, 21.08], [5.15, 4.05, 21.08], [3.07, 3.07, 22.41], [0.0, 0.0, 22.41], [4.6, 4.64, 23.94], [1.53, 4.57, 23.94], [1.53, 1.5, 23.94], [4.6, 1.57, 23.94], [3.07, 0.0, 25.47], [0.0, 3.07, 25.47], [4.09, 4.07, 26.83], [5.16, 1.0, 26.85], [2.11, 2.14, 26.76], [0.98, 5.15, 26.85], [3.08, 3.08, 28.2], [0.01, 0.01, 28.27], [2.03, 2.15, 29.58], [0.98, 5.07, 29.68], [4.06, 3.95, 29.66], [5.19, 1.1, 29.67], [3.09, 0.02, 30.76], [0.01, 3.09, 31.08], [1.33, 1.16, 32.11], [4.91, 5.08, 32.08], [2.51, 4.33, 50.42], [1.9, 2.49, 50.48], [1.89, 2.49, 48.48], [2.51, 4.34, 48.48], [1.28, 0.65, 46.48], [1.89, 2.49, 46.48], [1.89, 2.49, 44.46], [3.74, 1.88, 44.46], [2.51, 4.33, 42.44], [1.89, 2.49, 42.44], [1.89, 2.49, 40.42], [0.05, 3.11, 40.42], [2.5, 4.34, 38.41], [1.9, 2.5, 38.41], [1.89, 2.46, 36.41], [2.5, 4.35, 36.38], [2.52, 4.33, 34.49], [1.9, 2.54, 34.44], [3.74, 1.88, 50.42], [3.12, 0.04, 50.48], [3.12, 0.04, 48.48], [3.74, 1.88, 48.48], [2.51, 4.33, 46.48], [3.12, 0.04, 46.48], [3.12, 0.04, 44.46], [4.96, 5.56, 44.46], [3.74, 1.88, 42.44], [3.12, 0.04, 42.44], [3.12, 0.04, 40.42], [1.28, 0.65, 40.42], [3.74, 1.87, 38.41], [3.12, 0.04, 38.41], [3.12, 0.04, 36.38], [3.75, 1.86, 36.39], [3.73, 1.88, 34.49], [3.12, 0.04, 34.18], [0.05, 3.11, 50.42], [5.58, 1.26, 50.48], [5.58, 1.26, 48.48], [0.05, 3.11, 48.48], [4.96, 5.56, 46.48], [5.58, 1.26, 46.48], [5.58, 1.26, 44.46], [1.28, 0.65, 44.46], [0.05, 3.11, 42.44], [5.58, 1.26, 42.44], [5.58, 1.26, 40.42], [3.74, 1.88, 40.42], [0.05, 3.11, 38.41], [5.58, 1.27, 38.41], [5.59, 1.21, 36.38], [0.05, 3.11, 36.41], [0.06, 3.11, 34.58], [5.55, 1.33, 34.23], [1.28, 0.65, 50.42], [0.67, 4.95, 50.48], [0.67, 4.95, 48.48], [1.28, 0.65, 48.48], [0.05, 3.11, 46.48], [0.67, 4.95, 46.48], [0.67, 4.95, 44.46], [2.51, 4.33, 44.46], [1.28, 0.65, 42.44], [0.67, 4.95, 42.44], [0.67, 4.95, 40.42], [4.96, 5.56, 40.42], [1.28, 0.65, 38.41], [0.67, 4.95, 38.41], [0.65, 5.0, 36.38], [1.28, 0.65, 36.43], [1.27, 0.73, 33.92], [0.7, 4.88, 34.21], [4.97, 5.56, 50.42], [4.35, 3.72, 50.48], [4.35, 3.72, 48.48], [4.97, 5.56, 48.48], [3.74, 1.88, 46.48], [4.35, 3.72, 46.48], [4.35, 3.72, 44.46], [0.05, 3.11, 44.46], [4.96, 5.56, 42.44], [4.35, 3.72, 42.44], [4.35, 3.72, 40.42], [2.51, 4.33, 40.42], [4.96, 5.57, 38.41], [4.35, 3.72, 38.41], [4.36, 3.75, 36.41], [4.96, 5.57, 36.43], [4.97, 5.49, 33.9], [4.35, 3.67, 34.42]], "largest_force_eV_per_A": 0.032}, "notes_on_the_results": {"warnings": ["The slab of Ba₂PdF₆ carries a field, by which its levels are put 0.17 eV lower at the interface than in its middle. The values are less sure for that.", "Ba₂PdF₆'s bare levels, and so the dipole, are those of its partly filled plane, and may be far from a real surface's. So may the line-up, where the crystals hardly bond.", "The joined cell has next to no gap in r²SCAN, so the offsets depend on how the states there are filled."]}, "run_times": ["structure search with the learned potential PET-MAD and D3 (144 atoms): 408 s on 16 vCPUs (Intel Xeon).", "r²SCAN+rVV10 potentials and edges of a bulk crystal in our DFT code, 2 runs (2 to 18 atoms): 5 to 8 s each on 16 vCPUs (AMD EPYC).", "HSE06 band edges of a bulk crystal in our DFT code, 2 runs (2 to 18 atoms): 6 to 13 s each on 16 vCPUs (AMD EPYC, Intel Xeon).", "r²SCAN+rVV10 relaxation of a slab in our DFT code, 3 runs (54 to 144 atoms): 38 to 448 s each on 16 vCPUs (AMD EPYC).", "r²SCAN+rVV10 single point of a slab in our DFT code, 3 runs (54 to 144 atoms): 12 to 110 s each on 16 vCPUs (AMD EPYC)."]}